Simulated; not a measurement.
{"series": "Selective deposition: Ru(EtCp)₂ [bis(ethylcyclopentadienyl)ruthenium] on a layer of each inhibitor on amorphous Si₃N₄ with 4.3 NH₂ and 4.3 NH per nm²", "what_changes": "the inhibitor", "about": "These values are gathered from the members' own records, and the series may have further members that aren't given here. A pair of members is compared in the methods that have both. The methods disagree on it if two put it in opposite orders, each by more than any stated margin, and it's otherwise too close to tell if one is within that margin. Signs are counted likewise. A percentage is null where the mean size is within the margin. Agreement between methods doesn't show that they're right.", "quantities": [{"quantity": "the whole precursor's adsorption energy on the full layer, in eV", "methods_and_checks": ["Plane-wave PAW DFT on slabs in the DFT code. Learned potentials proposed the structures, r²SCAN+rVV10 converged them, and any other method is a single point on those. Energies have no zero-point terms. Each member has the fastest of its searched reactions, by transition-state theory at 250 °C and 10 Pa, so the sort can change along the series. A product can fall back until its by-product leaves, or until a further step uses it up, which is assumed to take a second. An H atom that splits off an arriving molecule on a metal is assumed not to return. The layer is one packing in a small periodic cell, on an ideal slab, and a missing molecule repeats in every cell. A real layer has a range of gaps, and boundaries and dirt, and can spread aside to make room. A co-reactant can also change it, as by hydrolysing a silane's remaining ligands. So these numbers don't say whether a real film grows. No barrier in a layer has been checked against a measurement. Forty cases on layers were searched again, from another seed and with twice the effort. In r²SCAN+rVV10, 76 bound states moved by 0.06 eV on average (5% of the binding), and three were lower by 0.2 to 0.9 eV. 126 reactions' tops moved by 0.15 eV (13% of their mean distance from the gas's level): 12 were lower by 0.2 to 1.3 eV, and 14 higher by 0.2 to 1.0. So the fastest rate at 250 °C moved over a hundredfold on 17 of 75 faces. Both searches share their potentials and their rules for sites, and can miss the same path. These are calculated steps on ideal slabs, and no forecast of whether or where a film grows, even where the methods agree. A rule that we built on such steps called 22 of 50 published cases of selective deposition rightly (44%), where always saying “no selectivity” gets 25."], "members": [{"member": "APTES [(3-aminopropyl)triethoxysilane]", "r²SCAN+rVV10": -0.91, "rev-vdW-DF2": -0.78, "optB88-vdW": -1.18, "HSE06-D3(BJ)": -0.9, "ωB97M-V": -1.1}, {"member": "AcOH [acetic acid]", "r²SCAN+rVV10": -0.85, "rev-vdW-DF2": -0.68, "optB88-vdW": -1.04, "HSE06-D3(BJ)": -0.81, "ωB97M-V": -0.99}, {"member": "CF₃COOH [trifluoroacetic acid]", "r²SCAN+rVV10": -0.79, "rev-vdW-DF2": -0.57, "optB88-vdW": -0.96, "HSE06-D3(BJ)": -0.58, "ωB97M-V": -0.83}, {"member": "HBpin [pinacolborane]", "r²SCAN+rVV10": -0.74, "rev-vdW-DF2": -0.65, "optB88-vdW": -0.98, "HSE06-D3(BJ)": -0.78, "ωB97M-V": -0.9}, {"member": "Hacac [acetylacetone (enol)]", "r²SCAN+rVV10": -0.77, "rev-vdW-DF2": -0.67, "optB88-vdW": -0.95, "HSE06-D3(BJ)": -0.76, "ωB97M-V": -0.89}, {"member": "Hhfac [hexafluoroacetylacetone (enol)]", "r²SCAN+rVV10": -0.71, "rev-vdW-DF2": -0.57, "optB88-vdW": -0.9, "HSE06-D3(BJ)": -0.58}, {"member": "MeSO₃H [methanesulfonic acid]", "r²SCAN+rVV10": -0.78, "rev-vdW-DF2": -0.68, "optB88-vdW": -0.99, "HSE06-D3(BJ)": -0.84, "ωB97M-V": -0.89}, {"member": "Si(nBu)(OH)₃ [butyltrihydroxysilane]", "r²SCAN+rVV10": -0.96, "optB88-vdW": -1.24, "HSE06-D3(BJ)": -0.92, "ωB97M-V": -1.13}, {"member": "Si(nPr)Cl₃ [trichloro(propyl)silane]", "r²SCAN+rVV10": -0.85, "rev-vdW-DF2": -0.81, "optB88-vdW": -1.18, "HSE06-D3(BJ)": -0.9, "ωB97M-V": -1.02}, {"member": "SiMe₂Cl₂ [dichlorodimethylsilane]", "r²SCAN+rVV10": -0.82, "rev-vdW-DF2": -0.76, "optB88-vdW": -1.1, "HSE06-D3(BJ)": -0.89, "ωB97M-V": -0.95}, {"member": "butanal", "r²SCAN+rVV10": -1.07, "rev-vdW-DF2": -0.96, "optB88-vdW": -1.29, "HSE06-D3(BJ)": -1.18, "ωB97M-V": -1.2}, {"member": "phenol", "r²SCAN+rVV10": -1.07, "rev-vdW-DF2": -0.95, "optB88-vdW": -1.32, "HSE06-D3(BJ)": -1.2, "ωB97M-V": -1.21}, {"member": "tBuCOOH [pivalic acid]", "r²SCAN+rVV10": -0.64, "rev-vdW-DF2": -0.58, "optB88-vdW": -0.85, "HSE06-D3(BJ)": -0.64, "ωB97M-V": -0.73}, {"member": "triazole [1,2,4-triazole]", "r²SCAN+rVV10": -0.89, "rev-vdW-DF2": -0.8, "optB88-vdW": -1.09, "HSE06-D3(BJ)": -0.95, "ωB97M-V": -1.01}]}, {"quantity": "the energy of the fastest reaction's top on the full layer, from the reactants, in eV"}, {"quantity": "the whole precursor's adsorption energy on the layer with one molecule missing, in eV", "methods_and_checks": ["Plane-wave PAW DFT on slabs in the DFT code. Learned potentials proposed the structures, r²SCAN+rVV10 converged them, and any other method is a single point on those. Energies have no zero-point terms. Each member has the fastest of its searched reactions, by transition-state theory at 250 °C and 10 Pa, so the sort can change along the series. A product can fall back until its by-product leaves, or until a further step uses it up, which is assumed to take a second. An H atom that splits off an arriving molecule on a metal is assumed not to return. The layer is one packing in a small periodic cell, on an ideal slab, and a missing molecule repeats in every cell. A real layer has a range of gaps, and boundaries and dirt, and can spread aside to make room. A co-reactant can also change it, as by hydrolysing a silane's remaining ligands. So these numbers don't say whether a real film grows. No barrier in a layer has been checked against a measurement. Forty cases on layers were searched again, from another seed and with twice the effort. In r²SCAN+rVV10, 76 bound states moved by 0.06 eV on average (5% of the binding), and three were lower by 0.2 to 0.9 eV. 126 reactions' tops moved by 0.15 eV (13% of their mean distance from the gas's level): 12 were lower by 0.2 to 1.3 eV, and 14 higher by 0.2 to 1.0. So the fastest rate at 250 °C moved over a hundredfold on 17 of 75 faces. Both searches share their potentials and their rules for sites, and can miss the same path. These are calculated steps on ideal slabs, and no forecast of whether or where a film grows, even where the methods agree. A rule that we built on such steps called 22 of 50 published cases of selective deposition rightly (44%), where always saying “no selectivity” gets 25."], "members": [{"member": "APTES [(3-aminopropyl)triethoxysilane]", "r²SCAN+rVV10": -1.2, "rev-vdW-DF2": -1.07, "optB88-vdW": -1.51, "HSE06-D3(BJ)": -1.26, "ωB97M-V": -1.38}, {"member": "AcOH [acetic acid]", "r²SCAN+rVV10": -0.98, "rev-vdW-DF2": -0.81, "optB88-vdW": -1.15, "HSE06-D3(BJ)": -0.97, "ωB97M-V": -1.12}, {"member": "CF₃COOH [trifluoroacetic acid]", "r²SCAN+rVV10": -0.91, "rev-vdW-DF2": -0.74, "optB88-vdW": -1.12, "HSE06-D3(BJ)": -0.81, "ωB97M-V": -0.98}, {"member": "HBpin [pinacolborane]", "r²SCAN+rVV10": -1.12, "rev-vdW-DF2": -1.05, "optB88-vdW": -1.49, "HSE06-D3(BJ)": -1.25, "ωB97M-V": -1.3}, {"member": "Hacac [acetylacetone (enol)]", "r²SCAN+rVV10": -0.85, "rev-vdW-DF2": -0.76, "optB88-vdW": -1.09, "HSE06-D3(BJ)": -0.85, "ωB97M-V": -0.94}, {"member": "Hhfac [hexafluoroacetylacetone (enol)]", "r²SCAN+rVV10": -1.23, "rev-vdW-DF2": -1.08, "optB88-vdW": -1.49, "HSE06-D3(BJ)": -1.27}, {"member": "MeSO₃H [methanesulfonic acid]", "r²SCAN+rVV10": -0.89, "rev-vdW-DF2": -0.78, "optB88-vdW": -1.13, "HSE06-D3(BJ)": -0.98, "ωB97M-V": -1.03}, {"member": "Si(nBu)(OH)₃ [butyltrihydroxysilane]", "r²SCAN+rVV10": -1.25, "rev-vdW-DF2": -1.2, "optB88-vdW": -1.63, "HSE06-D3(BJ)": -1.29, "ωB97M-V": -1.42}, {"member": "Si(nPr)Cl₃ [trichloro(propyl)silane]", "r²SCAN+rVV10": -0.75, "rev-vdW-DF2": -0.67, "optB88-vdW": -0.99, "HSE06-D3(BJ)": -0.8, "ωB97M-V": -0.89}, {"member": "SiMe₂Cl₂ [dichlorodimethylsilane]", "r²SCAN+rVV10": -0.93, "rev-vdW-DF2": -0.82, "optB88-vdW": -1.14, "HSE06-D3(BJ)": -1.01, "ωB97M-V": -1.08}, {"member": "phenol", "r²SCAN+rVV10": -1.2, "rev-vdW-DF2": -1.11, "optB88-vdW": -1.5, "HSE06-D3(BJ)": -1.36, "ωB97M-V": -1.36}, {"member": "tBuCOOH [pivalic acid]", "r²SCAN+rVV10": -0.84, "rev-vdW-DF2": -0.74, "optB88-vdW": -1.11, "HSE06-D3(BJ)": -0.85, "ωB97M-V": -1.02}, {"member": "triazole [1,2,4-triazole]", "r²SCAN+rVV10": -1.12, "rev-vdW-DF2": -0.96, "optB88-vdW": -1.36, "HSE06-D3(BJ)": -1.13, "ωB97M-V": -1.32}]}, {"quantity": "the energy of the fastest reaction's top on the layer with one molecule missing, from the reactants, in eV"}]}